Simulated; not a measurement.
{"subject": "a clean grain boundary", "material": "CoSi (B20)", "boundary": "Σ3 (112) twin boundary", "method": "Plane-wave PAW DFT in our DFT code, at 0 K, without vibrations or spin–orbit coupling, with r²SCAN from a ferromagnetic start, as it made the boundary magnetic. The cell is a periodic bicrystal of 112 atoms, with two equivalent boundaries about 13 Å apart. r²SCAN relaxed its atoms (to 0.01 eV/Å, from a shaken start in place of the program's test for saddles) and its third vector, with the other two held at r²SCAN's bulk lattice. The boundary's energy is the bicrystal's excess over the perfect crystal, on the same k-points in the plane. The work of separation is the energy to part one boundary into two faces in the same repeat, so it has no plastic work and no larger reconstruction. The faces are as the cut leaves them, and may keep part of the boundary. r²SCAN relaxed the faces on a coarser mesh, and their energy is on the bicrystal's. The values in PBEsol and RPBE are single points on r²SCAN's structures, scaled evenly to each method's own bulk volume. The bicrystal's mesh has 72 k-points, a Gaussian smearing of 0.15 eV is extrapolated to none, and the smooth cutoff's middle is 510 eV in r²SCAN, 450 eV in PBEsol and 450 eV in RPBE. The search for lower electronic states was on for these energies.", "search": "Potentials only proposed the structures. 1,591 trials, many with annealing, varied the grains' slide and the boundary's number of atoms, in repeats of up to 2 coincidence cells, at the crystal's own composition. Most ran on the learned potential NEP89, and the learned potential PET-MAD ranked the best. The first two searches, which were independent, ended on the same energy. r²SCAN relaxed 4 candidates, and this is the lowest that ended soundly, or the simplest within 0.003 J/m² plus 0.7% of it. The cut is the weakest that the potential found among 110 flat and wavy ones, with the two weakest compared in r²SCAN.", "lab_check": "Our energies of conducting compounds' boundaries have no lab check, as we found no usable measurement.", "our_tests": "These are of samples from all our crystals. Of 62 boundaries searched again, about three times as long and from other seeds, 4 fell by 3 to 5% in energy and no other by over 1%. In 30, grains 1.7 times as thick changed the energy by 1.3% on average (at most 6.5%), and the excess volume by 0.03 Å (10% of its mean). Relaxing 13 again, with no symmetry and the program's own tolerances and test for saddles, left 12 within 0.5%, while one grain of the other transformed. On six, VASP's r²SCAN was within 3% of our DFT code's in the work of separation, and in the energy within 4%, or 0.003 J/m² for a twin of 0.02.", "doubts": ["Its work of separation is an upper bound, as a larger repeat or a further search may find a weaker cut.", "Some of these results are doubtful; see the notes after them."], "geometry": {"relation": "The upper grain is the lower one turned by 180° about the boundary's normal.", "disorientation_deg": 70.5, "lower_grain's_directions": {"x": "[1-10]", "y": "[11-1]"}, "r²SCAN_lattice_constants_A": [4.382, 4.382, 4.382], "in_series": ["twins by 180° on planes through [1-10], at 70.5° (twice the plane's angle to (001))", "twins by 180° on planes through [-111], at 60.0° (twice the plane's angle to (110))"]}, "boundary_energy_J_m2": {"r²SCAN": 1.193, "PBEsol": 1.179, "RPBE": 1.031}, "work_of_separation_J_m2": {"r²SCAN": 3.6, "PBEsol": 4.28, "RPBE": 3.18}, "agreement": "The methods agree on the sign of the boundary's energy, and span 14% of r²SCAN's value. The methods agree on the sign of the work of separation, and span 31% of r²SCAN's value.", "r²SCAN_form": {"about": "A bond joins unlike atoms within 2.99 Å, so any between like atoms go uncounted. An atom is disturbed if its nearest shells, of twelve or more atoms, lie, as a root mean square, over a tenth of the shortest bond from their places in either grain. A hole's radius is the distance from its middle to the nearest nucleus. Counts are for one boundary.", "excess_volume_A3_per_A2": 0.19, "repeat_in_coincidence_cells": 1, "repeat's_area_A2": 47.0, "the_boundary's_plane_is": "no mirror or glide plane", "disturbed_atoms_per_nm2": 29.8, "net_bonds_missing_per_nm2": 4.3, "bonds_cut_in_separation_per_nm2": 34.0, "shortest_distances_A": {"bicrystal": {"Co–Co": 2.35, "Co–Si": 2.16, "Si–Si": 2.56}, "bulk": {"Co–Co": 2.7, "Co–Si": 2.29, "Si–Si": 2.71}}, "roomiest_hole's_radius_A": {"bicrystal": 1.85, "bulk": 1.79}}, "r²SCAN_sites": {"about": "The 12 most disturbed of the boundary's unlike sites, and then the bulk's.", "columns": ["element", "height_over_the_boundary_A", "in_each_repeat", "bonds", "shortest_bond_A", "mean_bond_A", "voronoi_volume_A3", "bader_charge_e", "moment_muB"], "rows": [["Si", -0.56, 1, 6, 2.22, 2.28, 10.2, 0.69, 0.02], ["Co", 0.72, 1, 6, 2.16, 2.24, 9.8, -0.97, -0.2], ["Si", 0.75, 1, 6, 2.28, 2.3, 10.5, 0.55, 0.0], ["Si", -0.59, 1, 8, 2.3, 2.48, 11.6, 0.42, 0.01], ["Co", 0.72, 1, 8, 2.29, 2.54, 12.3, -0.26, 0.22], ["Co", -0.65, 1, 7, 2.3, 2.38, 11.1, -0.38, 0.19], ["Co", -1.44, 1, 7, 2.26, 2.36, 10.8, -0.5, 0.04], ["Si", 0.8, 1, 8, 2.33, 2.45, 11.5, 0.42, 0.0], ["Co", -0.59, 1, 7, 2.3, 2.38, 10.9, -0.49, -0.26], ["Co", -1.12, 1, 6, 2.22, 2.39, 10.5, -0.43, -0.67], ["Si", 0.77, 1, 6, 2.3, 2.37, 11.2, 0.46, 0.02], ["Co", 1.07, 1, 6, 2.27, 2.37, 10.8, -0.43, -0.45], ["Co", "bulk", null, 7, 2.29, 2.35, 10.5, -0.53, 0.0], ["Si", "bulk", null, 7, 2.29, 2.35, 10.6, 0.53, 0.0]]}, "r²SCAN_other_forms": [{"repeat_in_coincidence_cells": 1, "boundary_energy_J_m2": 1.207, "excess_volume_A3_per_A2": 0.16}, {"repeat_in_coincidence_cells": 1, "boundary_energy_J_m2": 1.273, "excess_volume_A3_per_A2": 0.16}], "r²SCAN_structure": {"about": "The relaxed bicrystal, in Cartesian Å. One boundary lies at z = 12.71, and the other at about 0.", "cell": [[6.198, 0.0, 0.0], [0.0, 7.591, 0.0], [0.0, 0.0, 25.426]], "atoms": ["Co 1.25 3.88 0.72", "Co 1.87 1.27 0.72", "Si 3.37 2.99 0.75", "Si 4.26 5.65 0.77", "Si 5.89 2.11 0.80", "Co 5.81 7.39 1.07", "Co 2.03 6.31 1.42", "Si 3.74 0.52 1.65", "Co 4.98 3.78 2.19", "Si 0.20 5.53 2.42", "Si 1.14 0.48 2.67", "Si 2.72 4.61 2.74", "Co 2.73 2.36 2.86", "Co 4.28 6.32 2.97", "Co 5.19 1.27 3.23", "Si 0.60 3.01 3.34", "Co 1.83 6.31 4.07", "Si 3.31 0.49 4.29", "Si 4.30 3.04 4.37", "Co 5.84 4.83 4.57", "Si 5.83 7.13 4.61", "Co 1.19 1.26 4.79", "Co 2.08 3.79 4.96", "Si 3.70 5.55 5.15", "Co 4.93 1.26 5.88", "Si 0.22 3.03 6.05", "Si 1.18 5.54 6.15", "Co 2.73 7.37 6.39", "Si 2.74 2.08 6.40", "Co 4.29 3.79 6.53", "Co 5.19 6.31 6.76", "Si 0.60 0.49 6.96", "Co 1.84 3.78 7.67", "Si 3.31 5.55 7.83", "Si 4.28 0.50 7.95", "Si 5.84 4.59 8.17", "Co 5.83 2.32 8.19", "Co 1.18 6.31 8.31", "Co 2.09 1.26 8.56", "Si 3.71 3.03 8.76", "Co 4.94 6.32 9.39", "Si 0.21 0.52 9.59", "Si 1.18 3.01 9.80", "Si 2.70 7.13 9.95", "Co 2.73 4.83 9.97", "Co 4.27 1.25 10.13", "Co 5.22 3.74 10.39", "Si 0.60 5.50 10.52", "Co 1.78 1.29 11.27", "Si 4.33 5.52 11.43", "Si 3.37 3.03 11.51", "Co 5.83 7.35 11.60", "Co 1.23 3.72 12.06", "Si 5.78 1.99 12.12", "Co 2.03 6.32 12.12", "Si 3.67 0.42 12.15", "Co 4.94 3.71 13.43", "Co 4.33 6.32 13.43", "Si 2.83 4.60 13.46", "Si 1.93 1.94 13.48", "Si 0.31 5.48 13.51", "Co 0.38 0.20 13.78", "Co 4.17 1.28 14.14", "Si 2.45 7.07 14.36", "Co 1.22 3.81 14.90", "Si 6.00 2.06 15.13", "Si 5.06 7.11 15.38", "Si 3.48 2.98 15.45", "Co 3.47 5.23 15.57", "Co 1.92 1.27 15.68", "Co 1.01 6.32 15.94", "Si 5.60 4.58 16.06", "Co 4.37 1.28 16.78", "Si 2.88 7.10 17.00", "Si 1.90 4.55 17.08", "Co 0.36 2.76 17.28", "Si 0.37 0.46 17.33", "Co 5.01 6.33 17.50", "Co 4.11 3.80 17.67", "Si 2.49 2.05 17.86", "Co 1.26 6.33 18.59", "Si 5.98 4.56 18.77", "Si 5.01 2.05 18.87", "Co 3.47 0.22 19.10", "Si 3.46 5.51 19.11", "Co 1.91 3.80 19.25", "Co 1.01 1.28 19.47", "Si 5.59 7.10 19.67", "Co 4.36 3.81 20.39", "Si 2.89 2.04 20.54", "Si 1.92 7.09 20.66", "Si 0.36 3.00 20.88", "Co 0.37 5.27 20.90", "Co 5.02 1.28 21.02", "Co 4.11 6.33 21.27", "Si 2.49 4.57 21.47", "Co 1.26 1.27 22.10", "Si 5.99 7.07 22.31", "Si 5.02 4.58 22.51", "Si 3.50 0.46 22.66", "Co 3.47 2.76 22.69", "Co 1.92 6.34 22.84", "Co 0.98 3.85 23.11", "Si 5.59 2.10 23.24", "Co 4.42 6.30 23.98", "Si 1.87 2.07 24.14", "Si 2.82 4.56 24.22", "Co 0.36 0.24 24.31", "Co 4.97 3.87 24.77", "Si 0.41 5.60 24.84", "Co 4.17 1.28 24.84", "Si 2.53 7.17 24.86"]}, "notes_on_the_results": {"doubts": ["r²SCAN gives this crystal's boundaries and faces moments that are weaker or absent in our other methods, and which may be its error. ", "In r²SCAN the bicrystal is spin-polarised.", "In r²SCAN, PBEsol and RPBE the cleaved cell is spin-polarised."]}, "run_times": ["search for the boundary's low forms, on the learned potential NEP89 (in LAMMPS) and the learned potential PET-MAD, 2 runs: 1,397 to 1,418 s each on 16 vCPUs (AMD EPYC).", "r²SCAN relaxation of the bulk, in our DFT code (8 atoms): 51 s on 16 vCPUs (AMD EPYC).", "r²SCAN relaxation of one form of the boundary, with single points of it and of the perfect crystal, in our DFT code, 3 runs (112 atoms): 339 to 510 s each on 16 vCPUs (AMD EPYC).", "r²SCAN relaxation of one form of the boundary, with single points of it and of the perfect crystal, in our DFT code, 5 runs (112 to 220 atoms): 416 to 1,909 s each on 32 vCPUs (AMD EPYC).", "choice of the supercell (224 atoms): 1 s on 16 vCPUs (AMD EPYC).", "r²SCAN relaxation of the boundary's supercell, in our DFT code, 2 runs (224 atoms): 47 to 93 s each on 32 vCPUs (AMD EPYC).", "search for the weakest cut, on the learned potential PET-MAD, 2 runs (112 atoms): 77 to 79 s each on 16 vCPUs (AMD EPYC, Intel Xeon).", "r²SCAN relaxation and single point of the cleaved cell, in our DFT code, 4 runs (112 atoms): 1,866 to 4,829 s each on 32 vCPUs (AMD EPYC).", "r²SCAN single points of the bicrystal and the perfect crystal, in our DFT code, 4 runs (112 atoms): 824 to 1,503 s each on 32 vCPUs (AMD EPYC).", "PBEsol relaxation of the bulk, in our DFT code (8 atoms): 31 s on 16 vCPUs (AMD EPYC).", "PBEsol single points of the bicrystal and the perfect crystal, in our DFT code (112 atoms): 686 s on 16 vCPUs (AMD EPYC).", "PBEsol single point of the cleaved cell, in our DFT code (112 atoms): 582 s on 32 vCPUs (AMD EPYC).", "RPBE relaxation of the bulk, in our DFT code (8 atoms): 30 s on 16 vCPUs (AMD EPYC).", "RPBE single points of the bicrystal and the perfect crystal, in our DFT code, in which at least one calculation stopped for want of memory (112 atoms): 370 s on 16 vCPUs (AMD EPYC).", "RPBE single points of the bicrystal and the perfect crystal, in our DFT code (112 atoms): 422 s on 32 vCPUs (AMD EPYC).", "RPBE single point of the cleaved cell, in our DFT code (112 atoms): 880 s on 32 vCPUs (AMD EPYC)."]}